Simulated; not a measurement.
{"material": "F-43m Li₂AgSb(100) on P2₁/c ZrO₂(11-1)", "family": "junctions of semiconductors and insulators", "design": {"substrate": "ZrO2", "film": "Li2AgSb", "fit": 1}, "method": "One abrupt interface between two stoichiometric slabs in vacuum, at 0 K, with the film strained to the substrate. Indices are on the axes of each space group's standard setting. Each crystal was relaxed beforehand in r²SCAN+rVV10 in VASP. The learned potential PET-MAD ranked its faces and endings, and with D3 chose the arrangement, and but for magnetic metals and some other magnets set the film's thinning and inner displacements and each slab's far face, which DFT holds as they are. r²SCAN+rVV10 in our DFT code (PAW, 480 eV, dipole correction) relaxed up to 6 Å on each side of the interface, and the same atoms of each slab alone, for up to three pairs of endings. The values are those of the pair with the highest work of separation less the cost of its two cuts, which is the potential's less what the bare slabs gain in DFT. Band edges are those of the unstrained bulk crystals in HSE06, plus any spin–orbit shift from r²SCAN in VASP, lined up by the atoms' potentials in each slab's middle, and followed to the interface along any field there.", "check_against_measurements": {"summary": "The valence offsets were compared with published measurements on 103 pairs, whatever face was measured, and the conduction offsets on 40, many of them derived from measured gaps. They were 0.91 and 0.93 eV off (root mean square). Half of the valence offsets were within 0.38 eV, but 19 missed by over 1 eV, and the worst by 3.9 eV. Sorted afterwards, those with a face that is said to be made neutral by a partly filled plane, or with a warning of a field, did no better than predicting no change, and those with a gap of over 6 eV were about 1.2 eV off. The work and the dipole are unchecked. About a fifth of the library was added after this comparison: most of its magnets, ordered alloys and semimetals, every crystal of over 24 atoms, and those with Pr, Nd or a noble gas.", "properties": {"valence offset": {"bar": "missed, with a mean error in a change of 0.92 eV, against a bar of 0.35 and 1.76 for predicting no change", "least_change_taken_as_resolved": "0.95 eV"}, "conduction offset": {"bar": "missed, with a mean error in a change of 0.70 eV, against a bar of 0.35 and 1.42 for predicting no change", "least_change_taken_as_resolved": "0.95 eV"}}}, "known_limit": "Our DFT code often warns that a k-mesh, which is shifted off Γ, lacks the crystal's symmetry. For 107 bulk crystals with that warning, the HSE06 gaps were within 0.1 eV of VASP's. Its effect on the slabs is untested.", "warnings": ["Nothing tests how far the two crystals would react in time, or whether this interface could be grown. Other faces, endings or oxygen contents can give very different values."], "caution": "Some of these results are doubtful; see the notes after them.", "substrate": {"formula": "ZrO2", "space_group": "P2_1/c", "lattice_lengths_A": [5.141, 5.22, 5.318], "face": "(11-1)", "cells_in_the_ending": 1, "outer_planes_before_relaxing": "O, O₂ at 0.5 Å, Zr₂O at 1.0 Å, Zr₂O at 1.4 Å", "on_the_relaxed_bare_face": "each element's outermost atom lies at a depth of 0.0 Å for O and 0.9 Å for Zr", "hse06_gap_eV": 5.2, "r2scan_rvv10_gap_without_spin_orbit_coupling_eV": 4.13, "spin_orbit_coupling_included": true, "bare_ionisation_energy_eV": 7.84, "bare_electron_affinity_eV": 2.64}, "film": {"formula": "Li2AgSb", "space_group": "F-43m", "lattice_lengths_A": [6.583, 6.583, 6.583], "face": "(100)", "cells_in_the_ending": 2, "outer_planes_before_relaxing": "LiAg, Li₂Sb₂ at 1.6 Å", "on_the_relaxed_bare_face": "each element's outermost atom lies at a depth of 0.0 Å for Li, 0.5 Å for Ag and 1.3 Å for Sb", "note": "The lattice lengths are the unstrained crystal's, and the bare levels the strained film's.", "hse06_gap_eV": 0.67, "r2scan_rvv10_gap_without_spin_orbit_coupling_eV": 0.7, "spin_orbit_coupling_included": true, "bare_ionisation_energy_eV": 2.67, "bare_electron_affinity_eV": 2.0}, "fit": "4 cells of Li₂AgSb(100) on 2 of ZrO₂(11-1), with [010] along [101], in 89.0 Å² and 256 atoms; the film is strained by +3.2% and −0.6% in the plane and −1.9% along its normal", "values": {"valence_offset_eV": 4.99, "conduction_offset_eV": 0.45, "work_of_separation_J_per_m2": 0.9, "shortest_distance_across_A": 1.87, "interface_dipole_eV": -0.18, "alignment": "staggered (type II), with the lower conduction edge in ZrO₂ and the higher valence edge in Li₂AgSb"}, "standard_errors": {"valence_offset_eV": 0.2, "conduction_offset_eV": 0.2, "interface_dipole_eV": 0.2}, "definitions": {"valence_offset_eV": "The film's valence edge less the substrate's.", "conduction_offset_eV": "The film's conduction edge less the substrate's.", "work_of_separation_J_per_m2": "The energy to part the interface into two relaxed slabs, with the film still strained.", "shortest_distance_across_A": "The shortest distance between an atom of the substrate and one of the film.", "interface_dipole_eV": "How far joining raises the film's levels against the substrate's, from where a common vacuum level puts them.", "standard_errors": "Rough allowances for tied endings, a field in a slab, charge in r²SCAN's bands or a semimetal's gap on the k-mesh. They aren't statistical, and leave out the method's own error."}, "search": ["the learned potential PET-MAD, with D3's dispersion, relaxed 32 placings, and has a work of separation of 1.09 J/m² for this one", "ZrO₂ ends, before relaxing and in one cell of its face, in O, O₂ at 0.5 Å, Zr₂O at 1.0 Å, Zr₂O at 1.4 Å", "Li₂AgSb(100) is made neutral by a partly filled outer plane, and ends, before relaxing and in 2 cells of its face, in LiAg, Li₂Sb₂ at 1.6 Å"], "other_endings": [], "bonding": "shortest distance across 1.87 Å (Li–O, the film's atom first); contacts within 1.17 times their covalent radii and 0.7 Å of both atoms' shortest: Li–O 7.9 per nm² at 1.87–2.06 Å, Ag–O 1.1 per nm² at 2.44 Å, Ag–Zr 2.2 per nm² at 3.04–3.56 Å, Sb–Zr 2.2 per nm² at 3.47–3.49 Å", "structure": {"cell_A": [[6.774, 0.0, 0.0], [-0.273, 13.133, 0.0], [0.0, 0.0, 56.0]], "symbols": "O O O Zr O Zr Zr O Zr O O O O O O Zr O Zr Zr O Zr O O O O O O Zr O Zr Zr O Zr O O O O O O Zr O Zr Zr O Zr O O O O O O Zr O Zr Zr O Zr O O O O O O Zr O Zr Zr O Zr O O O O O O Zr O Zr Zr O Zr O O O O O O Zr O Zr Zr O Zr O O O O O O Zr O Zr Zr O Zr O O O O O O Zr O Zr Zr O Zr O O O O O O Zr O Zr Zr O Zr O O O O O O Zr O Zr Zr O Zr O O O Li Ag Li Sb Li Sb Li Ag Li Ag Li Sb Li Sb Li Ag Li Ag Li Sb Li Sb Li Ag Li Ag Li Sb Li Sb Li Ag Li Ag Li Sb Li Sb Li Ag Li Ag Li Sb Li Sb Li Li Ag Ag Li Sb Li Sb Li Ag Li Ag Li Sb Li Sb Li Ag Li Ag Li Sb Li Sb Li Ag Li Ag Li Sb Li Sb Li Ag Li Ag Li Sb Li Sb Li Ag Li Ag Li Sb Li Sb Li Ag Li Ag Li Sb Li Sb Li Li Ag Ag Li Sb Li Sb Li Ag", "substrate_atoms": 144, "positions_from_the_learned_potential_A": [[4.4, 2.14, 7.18], [1.41, 1.27, 7.62], [6.15, 4.51, 7.71], [6.16, 2.23, 8.07], [6.01, 0.11, 8.1], [4.51, 5.89, 8.34], [1.16, 5.18, 8.62], [3.12, 4.3, 8.33], [3.01, 2.24, 8.61], [3.23, 0.07, 9.14], [1.01, 3.2, 9.32], [4.98, 2.36, 9.67], [4.26, 6.18, 10.31], [1.47, 5.46, 10.7], [2.77, 2.03, 10.9], [6.24, 6.39, 11.24], [6.05, 4.34, 11.39], [1.25, 3.4, 11.48], [4.73, 2.78, 11.67], [6.7, 1.85, 11.8], [2.96, 6.4, 11.94], [3.22, 4.19, 12.26], [4.5, 0.75, 12.44], [4.93, 6.53, 12.82], [1.03, 3.82, 13.5], [4.98, 3.03, 13.88], [2.74, 6.17, 14.07], [2.99, 3.96, 14.4], [2.79, 1.92, 14.56], [4.75, 1.02, 14.67], [1.48, 0.35, 14.82], [-0.09, 6.01, 14.93], [6.49, 3.98, 15.09], [-0.03, 1.76, 15.42], [4.5, 4.9, 15.61], [1.68, 4.11, 15.99], [4.55, 1.4, 16.67], [1.73, 0.62, 17.05], [6.26, 3.75, 17.24], [6.51, 1.54, 17.57], [2.79, 6.07, 17.73], [4.75, 5.17, 17.83], [1.48, 4.5, 17.99], [3.44, 3.6, 18.1], [3.24, 1.56, 18.26], [-0.03, 5.91, 18.59], [1.25, 2.48, 18.78], [5.2, 1.7, 19.15], [4.55, 5.55, 19.84], [1.71, 4.77, 20.24], [3.0, 1.33, 20.43], [6.52, 5.69, 20.69], [6.31, 3.67, 20.94], [1.49, 2.74, 21.01], [4.99, 2.11, 21.14], [0.17, 1.19, 21.28], [3.22, 5.71, 21.39], [3.47, 3.48, 21.78], [4.77, 0.09, 21.97], [5.19, 5.97, 22.32], [1.27, 3.06, 23.09], [5.24, 2.37, 23.43], [2.97, 5.44, 23.53], [3.23, 3.22, 23.94], [3.11, 1.19, 24.24], [5.08, 0.33, 24.04], [4.98, 6.19, 24.25], [0.18, 5.32, 24.43], [0.03, 3.29, 24.72], [0.15, 0.96, 24.95], [4.69, 4.32, 25.07], [1.93, 3.38, 25.61], [0.88, 8.71, 7.18], [4.66, 7.84, 7.62], [2.62, 11.07, 7.71], [2.64, 8.8, 8.07], [2.48, 6.68, 8.1], [0.99, 12.46, 8.34], [4.41, 11.75, 8.62], [6.37, 10.86, 8.33], [6.26, 8.8, 8.61], [6.48, 6.64, 9.14], [4.26, 9.76, 9.32], [1.45, 8.93, 9.67], [0.74, 12.74, 10.31], [4.72, 12.02, 10.7], [6.02, 8.6, 10.9], [2.72, 12.96, 11.24], [2.53, 10.91, 11.39], [4.5, 9.97, 11.48], [1.21, 9.34, 11.67], [3.17, 8.42, 11.8], [6.21, 12.96, 11.94], [6.47, 10.76, 12.26], [0.97, 7.32, 12.44], [1.4, 13.1, 12.82], [4.28, 10.39, 13.5], [1.46, 9.6, 13.88], [5.99, 12.74, 14.07], [6.24, 10.52, 14.4], [6.04, 8.49, 14.56], [1.23, 7.58, 14.67], [4.73, 6.92, 14.82], [3.16, 12.58, 14.93], [2.96, 10.54, 15.09], [3.22, 8.33, 15.42], [0.97, 11.47, 15.61], [4.93, 10.68, 15.99], [1.03, 7.97, 16.67], [4.98, 7.18, 17.05], [2.74, 10.32, 17.24], [2.99, 8.1, 17.57], [6.04, 12.64, 17.73], [1.23, 11.73, 17.83], [4.73, 11.07, 17.99], [-0.09, 10.16, 18.1], [6.49, 8.13, 18.26], [3.22, 12.48, 18.59], [4.5, 9.05, 18.78], [1.68, 8.26, 19.15], [1.03, 12.12, 19.84], [4.97, 11.35, 20.24], [6.25, 7.88, 20.41], [2.99, 12.26, 20.71], [2.78, 10.23, 20.9], [4.75, 9.31, 20.92], [1.47, 8.65, 21.13], [3.41, 7.74, 21.23], [6.51, 12.28, 21.4], [-0.04, 10.06, 21.73], [1.22, 6.62, 22.0], [1.69, 12.45, 22.36], [4.54, 9.64, 22.95], [1.69, 8.81, 23.32], [6.25, 11.99, 23.53], [6.54, 9.85, 23.86], [6.41, 7.8, 24.55], [1.55, 6.86, 24.11], [1.48, 12.72, 24.36], [3.52, 11.92, 24.5], [3.31, 9.83, 24.49], [3.46, 7.64, 24.84], [1.34, 10.7, 24.92], [5.15, 10.03, 25.42], [3.55, 7.66, 48.82], [0.16, 7.67, 48.29], [5.27, 5.76, 47.29], [1.97, 5.87, 47.53], [1.86, 9.56, 47.29], [5.12, 9.46, 47.54], [3.48, 10.95, 45.67], [0.1, 10.94, 45.7], [0.17, 7.66, 45.73], [3.55, 7.65, 45.9], [5.19, 9.27, 44.2], [1.84, 9.29, 44.17], [1.91, 6.05, 44.2], [5.27, 6.03, 44.17], [3.55, 7.66, 42.58], [0.17, 7.66, 42.57], [0.1, 10.94, 42.58], [3.49, 10.94, 42.57], [5.28, 6.02, 40.97], [1.89, 6.02, 40.97], [1.82, 9.3, 40.97], [5.21, 9.3, 40.97], [3.48, 10.94, 39.35], [0.1, 10.94, 39.34], [0.16, 7.66, 39.35], [3.55, 7.66, 39.34], [5.21, 9.3, 37.74], [1.83, 9.3, 37.74], [1.89, 6.02, 37.74], [5.28, 6.02, 37.74], [3.55, 7.66, 36.12], [0.17, 7.66, 36.11], [0.1, 10.94, 36.12], [3.49, 10.94, 36.11], [5.28, 6.02, 34.51], [1.89, 6.02, 34.51], [1.82, 9.3, 34.51], [5.21, 9.3, 34.51], [3.48, 10.94, 32.89], [0.1, 10.94, 32.89], [0.16, 7.66, 32.89], [3.55, 7.66, 32.89], [5.17, 9.26, 31.37], [1.85, 9.4, 31.37], [1.21, 5.22, 30.57], [5.26, 5.93, 31.33], [3.26, 7.37, 29.92], [-0.16, 11.29, 29.54], [0.36, 7.59, 29.95], [3.48, 11.12, 29.71], [5.58, 5.91, 28.5], [1.53, 6.02, 27.85], [1.63, 9.43, 28.38], [5.21, 9.14, 28.66], [5.91, 8.51, 26.24], [3.51, 7.64, 27.27], [3.69, 1.09, 48.82], [0.3, 1.1, 48.29], [5.13, 12.33, 47.29], [1.84, 12.43, 47.53], [2.0, 2.99, 47.29], [5.25, 2.9, 47.54], [3.62, 4.38, 45.67], [0.23, 4.37, 45.7], [0.3, 1.1, 45.73], [3.69, 1.09, 45.9], [5.33, 2.7, 44.2], [1.97, 2.72, 44.17], [1.77, 12.62, 44.2], [5.13, 12.6, 44.17], [3.69, 1.09, 42.58], [0.3, 1.09, 42.57], [0.23, 4.38, 42.58], [3.62, 4.38, 42.57], [5.14, 12.59, 40.97], [1.76, 12.59, 40.97], [1.96, 2.74, 40.97], [5.35, 2.74, 40.97], [3.62, 4.38, 39.35], [0.23, 4.38, 39.34], [0.3, 1.09, 39.35], [3.69, 1.09, 39.34], [5.35, 2.74, 37.74], [1.96, 2.74, 37.74], [1.76, 12.59, 37.74], [5.14, 12.59, 37.74], [3.69, 1.09, 36.12], [0.3, 1.09, 36.11], [0.23, 4.38, 36.12], [3.62, 4.38, 36.11], [5.14, 12.59, 34.51], [1.76, 12.59, 34.51], [1.96, 2.74, 34.51], [5.35, 2.74, 34.51], [3.62, 4.38, 32.89], [0.23, 4.38, 32.89], [0.3, 1.09, 32.89], [3.69, 1.09, 32.89], [5.62, 2.94, 30.93], [1.99, 2.68, 31.26], [1.74, 12.64, 31.25], [5.16, 12.65, 31.37], [3.75, 1.06, 29.57], [1.57, 3.07, 27.53], [0.39, 1.05, 29.52], [3.5, 4.33, 29.4], [4.82, 11.14, 26.89], [1.75, 12.36, 27.81], [3.46, 4.34, 26.55], [5.56, 2.9, 27.89], [0.0, 0.76, 26.81], [3.84, 1.03, 26.97]], "relaxed_positions_A": [[4.4, 2.14, 7.18], [1.41, 1.27, 7.62], [6.15, 4.51, 7.71], [6.16, 2.23, 8.07], [6.01, 0.11, 8.1], [4.51, 5.89, 8.34], [1.16, 5.18, 8.62], [3.12, 4.3, 8.33], [3.01, 2.24, 8.61], [3.23, 0.07, 9.14], [1.01, 3.2, 9.32], [4.98, 2.36, 9.67], [4.26, 6.18, 10.31], [1.47, 5.46, 10.7], [2.77, 2.03, 10.9], [6.24, 6.39, 11.24], [6.05, 4.34, 11.39], [1.25, 3.4, 11.48], [4.73, 2.78, 11.67], [6.7, 1.85, 11.8], [2.96, 6.4, 11.94], [3.22, 4.19, 12.26], [4.5, 0.75, 12.44], [4.93, 6.53, 12.82], [1.03, 3.82, 13.5], [4.98, 3.03, 13.88], [2.74, 6.17, 14.07], [2.99, 3.96, 14.4], [2.79, 1.92, 14.56], [4.75, 1.02, 14.67], [1.48, 0.35, 14.82], [-0.09, 6.01, 14.93], [6.49, 3.98, 15.09], [-0.03, 1.76, 15.42], [4.5, 4.9, 15.61], [1.68, 4.11, 15.99], [4.55, 1.4, 16.67], [1.73, 0.62, 17.05], [6.26, 3.75, 17.24], [6.51, 1.54, 17.57], [2.79, 6.07, 17.73], [4.75, 5.17, 17.83], [1.48, 4.5, 17.99], [3.44, 3.6, 18.1], [3.24, 1.56, 18.26], [-0.03, 5.91, 18.59], [1.25, 2.48, 18.78], [5.2, 1.7, 19.15], [4.55, 5.55, 19.84], [1.72, 4.77, 20.22], [3.0, 1.34, 20.41], [6.51, 5.69, 20.72], [6.3, 3.67, 20.93], [1.49, 2.75, 21.04], [4.99, 2.1, 21.17], [0.18, 1.19, 21.26], [3.22, 5.71, 21.41], [3.47, 3.49, 21.77], [4.78, 0.08, 21.95], [5.19, 5.97, 22.31], [1.27, 3.08, 23.07], [5.25, 2.36, 23.42], [2.99, 5.45, 23.53], [3.21, 3.22, 23.97], [3.11, 1.19, 24.22], [5.1, 0.35, 24.12], [4.99, 6.19, 24.27], [0.19, 5.32, 24.38], [0.02, 3.29, 24.73], [0.22, 1.03, 24.91], [4.71, 4.32, 25.06], [1.95, 3.39, 25.6], [0.88, 8.71, 7.18], [4.66, 7.84, 7.62], [2.62, 11.07, 7.71], [2.64, 8.8, 8.07], [2.48, 6.68, 8.1], [0.99, 12.46, 8.34], [4.41, 11.75, 8.62], [6.37, 10.86, 8.33], [6.26, 8.8, 8.61], [6.48, 6.64, 9.14], [4.26, 9.76, 9.32], [1.45, 8.93, 9.67], [0.74, 12.74, 10.31], [4.72, 12.02, 10.7], [6.02, 8.6, 10.9], [2.72, 12.96, 11.24], [2.53, 10.91, 11.39], [4.5, 9.97, 11.48], [1.21, 9.34, 11.67], [3.17, 8.42, 11.8], [6.21, 12.96, 11.94], [6.47, 10.76, 12.26], [0.97, 7.32, 12.44], [1.4, 13.1, 12.82], [4.28, 10.39, 13.5], [1.46, 9.6, 13.88], [5.99, 12.74, 14.07], [6.24, 10.52, 14.4], [6.04, 8.49, 14.56], [1.23, 7.58, 14.67], [4.73, 6.92, 14.82], [3.16, 12.58, 14.93], [2.96, 10.54, 15.09], [3.22, 8.33, 15.42], [0.97, 11.47, 15.61], [4.93, 10.68, 15.99], [1.03, 7.97, 16.67], [4.98, 7.18, 17.05], [2.74, 10.32, 17.24], [2.99, 8.1, 17.57], [6.04, 12.64, 17.73], [1.23, 11.73, 17.83], [4.73, 11.07, 17.99], [-0.09, 10.16, 18.1], [6.49, 8.13, 18.26], [3.22, 12.48, 18.59], [4.5, 9.05, 18.78], [1.68, 8.26, 19.15], [1.03, 12.12, 19.84], [4.97, 11.34, 20.22], [6.26, 7.89, 20.4], [2.98, 12.27, 20.75], [2.78, 10.23, 20.9], [4.75, 9.31, 20.95], [1.48, 8.65, 21.15], [3.42, 7.73, 21.2], [6.5, 12.29, 21.42], [-0.03, 10.06, 21.73], [1.23, 6.62, 21.98], [1.68, 12.46, 22.34], [4.57, 9.6, 22.95], [1.69, 8.81, 23.32], [6.27, 12.01, 23.55], [6.55, 9.86, 23.88], [6.41, 7.8, 24.54], [1.56, 6.86, 24.14], [1.5, 12.72, 24.38], [3.5, 11.89, 24.36], [3.32, 9.85, 24.51], [3.48, 7.64, 24.8], [1.35, 10.69, 24.93], [5.18, 10.04, 25.41], [3.53, 7.67, 48.88], [0.14, 7.68, 48.35], [5.25, 5.77, 47.35], [1.95, 5.87, 47.59], [1.84, 9.56, 47.35], [5.1, 9.47, 47.6], [3.46, 10.96, 45.72], [0.08, 10.95, 45.76], [0.15, 7.67, 45.79], [3.53, 7.66, 45.96], [5.17, 9.27, 44.26], [1.82, 9.3, 44.23], [1.89, 6.06, 44.26], [5.25, 6.04, 44.23], [3.53, 7.67, 42.64], [0.15, 7.67, 42.63], [0.08, 10.95, 42.64], [3.47, 10.95, 42.63], [5.26, 6.03, 41.02], [1.88, 6.03, 41.03], [1.8, 9.31, 41.02], [5.19, 9.31, 41.03], [3.46, 10.95, 39.41], [0.08, 10.95, 39.4], [0.15, 7.67, 39.41], [3.53, 7.67, 39.4], [5.19, 9.31, 37.8], [1.81, 9.31, 37.8], [1.87, 6.03, 37.8], [5.26, 6.03, 37.8], [3.53, 7.67, 36.18], [0.15, 7.67, 36.17], [0.08, 10.95, 36.18], [3.47, 10.95, 36.17], [5.26, 6.03, 34.57], [1.88, 6.03, 34.57], [1.8, 9.31, 34.57], [5.19, 9.31, 34.57], [3.46, 10.95, 32.95], [0.08, 10.95, 32.94], [0.15, 7.67, 32.95], [3.53, 7.67, 32.94], [5.11, 9.28, 31.4], [1.83, 9.41, 31.4], [1.03, 5.1, 30.42], [5.23, 5.92, 31.35], [3.21, 7.35, 29.97], [-0.09, 11.15, 29.66], [0.31, 7.62, 30.01], [3.43, 11.15, 29.72], [5.54, 5.95, 28.49], [1.45, 6.07, 27.8], [1.71, 9.39, 28.38], [5.11, 9.11, 28.66], [5.95, 8.51, 26.26], [3.55, 7.52, 27.23], [3.67, 1.1, 48.88], [0.28, 1.11, 48.35], [5.11, 12.33, 47.35], [1.82, 12.44, 47.59], [1.98, 3.0, 47.35], [5.24, 2.9, 47.6], [3.6, 4.39, 45.72], [0.21, 4.38, 45.76], [0.28, 1.1, 45.79], [3.67, 1.1, 45.96], [5.31, 2.71, 44.26], [1.96, 2.73, 44.23], [1.76, 12.62, 44.26], [5.11, 12.61, 44.23], [3.67, 1.1, 42.64], [0.28, 1.1, 42.63], [0.21, 4.38, 42.64], [3.6, 4.38, 42.63], [5.12, 12.59, 41.02], [1.74, 12.59, 41.03], [1.94, 2.74, 41.02], [5.33, 2.74, 41.03], [3.6, 4.38, 39.41], [0.22, 4.38, 39.4], [0.28, 1.1, 39.41], [3.67, 1.1, 39.4], [5.33, 2.74, 37.8], [1.94, 2.74, 37.8], [1.74, 12.59, 37.8], [5.13, 12.59, 37.8], [3.67, 1.1, 36.18], [0.28, 1.1, 36.17], [0.21, 4.38, 36.18], [3.6, 4.38, 36.17], [5.12, 12.59, 34.57], [1.74, 12.59, 34.57], [1.94, 2.74, 34.57], [5.33, 2.74, 34.57], [3.6, 4.38, 32.95], [0.22, 4.38, 32.94], [0.28, 1.1, 32.95], [3.67, 1.1, 32.94], [5.53, 2.86, 31.08], [1.98, 2.68, 31.27], [1.71, 12.65, 31.33], [5.14, 12.67, 31.35], [3.69, 1.07, 29.58], [1.54, 3.06, 27.54], [0.35, 1.08, 29.57], [3.55, 4.32, 29.51], [5.1, 11.19, 26.91], [1.65, 12.44, 27.86], [3.49, 4.36, 26.57], [5.49, 2.82, 27.9], [-0.03, 0.76, 26.75], [3.99, 0.75, 26.92]], "largest_force_eV_per_A": 0.063}, "notes_on_the_results": {"warnings": ["The slab of Li₂AgSb carries a field, by which its levels are put 0.19 eV higher at the interface than in its middle. The values are less sure for that.", "Alone, the slab of Li₂AgSb has states deep in its gap, as a face that isn't fully reconstructed does. Its bare levels, the dipole and the work may therefore be far from a real surface's, and so may the line-up where the crystals hardly bond.", "In r²SCAN's narrower gaps the two crystals' bands overlap, so charge that passes between them may make the offsets too small.", "The joined cell has rearranged, moving an atom of Li in Li₂AgSb by 2.9 Å, and another search could end elsewhere.", "Alone, the slab of Li₂AgSb has rearranged, moving an atom of Li by 2.7 Å, much as in the joined cell. Its bare levels are that slab's, and the work is measured against it."]}, "run_times": ["structure search with the learned potential PET-MAD and D3 (256 atoms): 740 s on 16 vCPUs (AMD EPYC).", "r²SCAN+rVV10 potentials and edges of a bulk crystal in our DFT code, 2 runs (4 to 12 atoms): 6 s each on 16 vCPUs (AMD EPYC).", "HSE06 band edges of a bulk crystal in our DFT code, 2 runs (4 to 12 atoms): 7 to 9 s each on 16 vCPUs (AMD EPYC).", "r²SCAN+rVV10 relaxation of a slab in our DFT code, 3 runs (112 to 256 atoms): 190 to 1,373 s each on 16 vCPUs (Intel Xeon).", "r²SCAN+rVV10 single point of a slab in our DFT code, 3 runs (112 to 256 atoms): 80 to 508 s each on 16 vCPUs (Intel Xeon)."]}